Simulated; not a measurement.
{"formula": "Li3LuS3", "space_group": "R-3", "property": "orbital make-up of the electronic states", "method": {"name": "r²SCAN, with Löwdin's projections of the states", "program": "our DFT code", "known_error": "In our tests on 61 crystals, our DFT code and VASP agreed within 0.05 eV on a centre and 1 point on a share nine times in ten, but another choice of orbitals often changes a share by 10 to 60% of itself, and typically moves a centre by 0.1 eV, or by 0.3 for an early metal's d and 0.7 for a metal's p."}, "notes": ["Our DFT code projects the states on free atoms' orbitals, made orthogonal by Löwdin's method, and our own script averages over energy, so counts and shares are approximate.", "A shell's centre is the mean energy of the middle 80% of its filled states, over all its element's atoms, and its marks are the means around their 10% and 90% points. Its count includes its share of the bonds, so a formally empty shell has one too.", "Energies are from the valence-band top, and states are counted down to −12 eV, or −17 for Lu 5d and S 3p. A shell may have gaps between its marks, so its centre is a mean and needn't be a level. Weight in a distant band can pull a mark far out, and the centre too.", "The shares of the highest filled and the lowest empty state are means over any states that are degenerate with them. Those within 0.3 eV can differ, since a flatter band nearby can outweigh that state.", "The rest of the states lies in shells that aren't named, such as most elements' outer s, or in no orbital, as between the atoms. Most metals' empty p shells aren't projected on, so their neighbours' counts and shares take in part of that weight.", "The d shell of Lu is wide enough to take in part of the neighbours' states, so its weight in the filled states can be too high.", "r²SCAN puts Lu's filled 4f levels too high, so their centre is too shallow.", "These states are calculated without spin–orbit coupling, which would split Lu 4f.", "The remaining notes are on the crystal's structure and ground state.", "The gap in r²SCAN is typically 20 to 30% too narrow, by our tests."], "structure": {"cell": {"a": 6.893, "c": 19.003}, "sites": [["Li", "18f", 0.0103, 0.3025, 0.1206], ["Lu", "6c", 0, 0, 0.3337], ["S", "18f", 0.0045, 0.3679, 0.9178]], "relaxed_in": "r²SCAN", "starting_structure": "a guess, made by putting other elements into a known structure and scaling its cell"}, "values": {"filled_shells": {"Lu 5d": {"electrons_per_atom": 1.9, "centre_eV": null, "lower_mark_eV": null, "upper_mark_eV": -1.2}, "Lu 4f": {"electrons_per_atom": 14.0, "centre_eV": -3.62, "lower_mark_eV": -3.7, "upper_mark_eV": -3.6}, "S 3p": {"electrons_per_atom": 5.1, "centre_eV": -1.69, "lower_mark_eV": -3.1, "upper_mark_eV": -0.6}}, "shares_within_0.3_eV_of_the_valence_band_top_percent": {"S 3p": 95, "Lu 4f": 2, "Lu 5d": 1, "the rest": 2}, "shares_within_0.3_eV_of_the_conduction_band_bottom_percent": {"Lu 5d": 68, "S 3p": 9, "the rest": 23}, "shares_of_the_highest_filled_state_percent": {"S 3p": 97, "Lu 4f": 2, "the rest": 1}, "shares_of_the_lowest_empty_state_percent": {"Lu 5d": 69, "S 3p": 7, "the rest": 24}}, "ground_state": {"method": "r²SCAN", "program": "our DFT code", "energy_above_hull_meV_per_atom": 29, "magnetic_order": "none"}, "notes_on_the_results": {"notes": ["Part of Lu 5d lies far down, among the s bands, which pull its lower mark down to −11.4 eV, and can pull its centre too, which comes out at −3.46 eV, so neither is given as a value."]}, "run_times": {"this_property": ["Our DFT code, r²SCAN single point with density of states (14 atoms, 5×5×5 k-mesh, 10×10×10 k-mesh for the density of states): 11 s on 16 vCPUs (AMD EPYC)."]}}